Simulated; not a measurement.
{"formula": "Y3Ga2Ge3", "space_group": "I4cm", "property": "Bader charges", "method": {"name": "r²SCAN, with Bader's analysis of the density", "program": "our DFT code", "known_error": "In our tests on over 100 crystals, our DFT code's and VASP's mean charges of an element differed by 0.01 e in the median, and by about 0.3 e at most, in perchlorates, where our DFT code's match a calculation with all the electrons."}, "notes": ["Sites are numbered by element in the order of the structure's list, and are given only where an element's atoms differ by 0.05 e or more.", "A Bader charge is not an oxidation state: in a salt it's usually smaller, and in an alloy it also counts how the atoms share the space.", "Our own script averages the atoms' charges, and gives any maximum of the density on a bond between two like atoms of a non-metal or metalloid to those atoms.", "Electrons between the atoms, as in an electride, count as an atom's unless the density has a maximum there."], "values": {"mean_charges_e": {"Y": 1.61, "Ga": -0.48, "Ge": -1.29}, "charges_of_unlike_sites_e": {"Ge1": -1.6, "Ge2": -1.14}, "mean_basin_volumes_Å3": {"Y": 16.1, "Ga": 21.1, "Ge": 26.2}}, "structure": {"cell": {"a": 7.84, "c": 10.999}, "sites": [["Y", "4a", 0, 0, 0], ["Y", "8c", 0.1645, 0.6645, 0.2411], ["Ga", "8c", 0.1376, 0.6376, 0.9303], ["Ge", "4a", 0, 0, 0.2515], ["Ge", "8c", 0.1486, 0.6486, 0.5487]], "relaxed_in": "r²SCAN", "starting_structure": "a guess, made by putting other elements into another crystal's structure, and relaxing or resizing it with learned potentials"}, "ground_state": {"method": "r²SCAN", "program": "our DFT code", "energy_above_hull_meV_per_atom": 3, "magnetic_order": "none"}, "run_times": {"this_property": ["Our DFT code, r²SCAN single point with Bader charges (16 atoms, 7×7×7 k-mesh): 27 s on 16 vCPUs (Intel Xeon)."]}}